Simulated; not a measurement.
{"series": "Thermal ALD on Pt(111) with HI and then H2", "what_changes": "the metal's precursor", "about": "These values are gathered from the members' own records, and the series may have further members that aren't given here. A pair of members is compared in the methods that have both. The methods disagree on it if two put it in opposite orders, each by more than any stated margin, and it's otherwise too close to tell if one is within that margin. Signs are counted likewise. A percentage is null where the mean size is within the margin. Agreement between methods doesn't show that they're right.", "quantities": [{"quantity": "the lowest temperature at which the film grows, limited or not, in K", "methods_and_checks": ["Our own mean-field simulations of thermal ALD on one face of the film, every 25 °C from 50 to 650 °C, with rate constants from plane-wave DFT: rev-vdW-DF2's structures and vibrations, and each functional's single points. Doses are 10 Pa of the precursor for 2 s and 100 Pa of each co-reactant for 10 s. optB88-vdW is close kin to rev-vdW-DF2, and RPBE has no dispersion, which can give a molecule a false barrier to landing. The model has only the film's own surface and buries free carbon only where a quantity says so, so it can miss the decomposition that ends a real window. It assumes that by-products never return, so that an uphill cycle can run, that a dose of Si or B limits itself, and that just one layer of a compound film can react in a cycle, and mixes freely. It also assumes that H and a co-reactant's own species don't crowd the precursor's, though in DFT's layers they do. Many windows rest on that, so a note gives rev-vdW-DF2's value with shared crowding where it differs. Each cycle has its own list of steps, whose choice can change a carbon-bearing precursor's growth hundreds of times, and decide whether there is any. A full layer can jam, since a step's products need their whole size in it, which can give a false lack of growth. Growth can be very sensitive to those sizes: making one residue 7% smaller cut one cycle's a hundredfold, and giving fragments that differ only in H their own sizes, in place of one, moved some onsets by over 200 K, in several functionals alike. Growth counts as the film's where it's near its composition, the precursor doesn't go on depositing with its residues, and no one foreign solid stays favoured, with over one atom a nm² of its foreign elements on the face, through all the doses (in unlimited growth, the precursor's) of the last cycle, or of most of the last ones where they swing. One usually is after some dose, so a real film may be impure. Growth doesn't count as self-limited where a longer dose of the precursor, or of a co-reactant with Al or Zn, was found to raise the deposit steeply, to several layers. All four functionals put every checked deposition from a halide, a carbonyl or RuO4 too far uphill, by about half of its enthalpy's mean size, so a lack of growth, or etching, may be false even where they agree. This model missed our pass mark against published processes (70% of each outcome right, and temperatures within 50 K, better than guessing their median and 75% in order). So did an earlier version, whose cases guided its changes. It ran at its own doses, on flat faces, and is fitted to no case, but wasn't built blind to any. Growth counted, self-limited or not, at any temperature that the paper tried, unless one foreign solid stayed favoured. The figures are rev-vdW-DF2's. Its new cases are too few for a pass. Of 6 processes that grew the metal, it grew it in 3, but all of those are just old cases with one more dose. In 6 that grew an oxide or a nitride, it grew no metal, but nothing else either. For 7 precursors, its temperatures of decomposition were a mean 219 K from the published ones (42% of the absolute temperature; +162 K with its sign), or 120 K (23%; +40 K) if their carbon can become graphite, against 85 K for guessing their median. Many of the published ones are only upper bounds, and one is disputed. On the old cases, which are no test of the changes, it grew the metal in 19 of the 24 that did (RPBE in 4, and rev-vdW-DF2 in 2 if every adsorbate crowds every other), and wrongly in 3 of the 11 that didn't. It was off by 78 K (16%; +58 K) in 18 lowest reported temperatures of growth, against 47 K for guessing, and by 267 K (50%; +255 K) in 8 of decomposition, or 126 K (24%; +37 K) with graphite, against 86 K. Temperatures outside 50 to 650 °C count as those ends, and without graphite 9 of the 15 precursors didn't decompose below 650 °C. Most of the processes that grew the metal burn the ligands of Ru, Rh or Ir, and none confirms the model's growth from a chloride, or of a silicide or an aluminide. The model also missed our pass mark on published processes for Co, Cu, Ni, Pt, W and four nitrides, with no silicide or aluminide among them. They were listed beforehand, but the model was then changed after runs on closely related cycles, and a few weren't calculated. In rev-vdW-DF2 it grew the metal in 13 of 15 that did (7 if every adsorbate crowds every other, and 4 in RPBE), though two of those were only a Cu precursor's own decomposition. The count stayed at 13 until more of nitrogen's steps were added, which made it 14, but that came after these results had been seen, so the gain is no test. It grew the metal in just 2 of 12 more that had been set aside as poorer tests. It grew a conducting nitride in 2 of 10 that did, and only from 450 °C. Of 28 that gave an oxide, another nitride or nothing, it wrongly grew the conductor in 11 (4 with that crowding), and nothing in 14. With O₂ or O₃ as the only co-reactant, all 12 processes of Co, Cu, Ni and W really gave oxides, but it gave the metal in 7. It was off by a mean 122 K (23% of the absolute temperature; +89 K with its sign) in 11 lowest reported temperatures of growth, most of all on the nitrides, against 79 K for guessing their median. In 11 temperatures of decomposition, many only bounds and none on Cu or Ni, it was off by 264 K (51%; +264 K), or 135 K (26%; +84 K) with graphite, against 66 K. Those figures count as 650 °C the 2 that didn't grow below that, and the 7 that didn't decompose (1 with graphite)."], "members": [{"member": "Pt(CH2CHCH2)2", "note": "Perhaps lower in r²SCAN+rVV10 and RPBE. With shared crowding, 548 K. The cycles already deposit from 323 K in rev-vdW-DF2 (solid C) and 323 K in optB88-vdW (solid C), and only the favouring of that solid keeps this from counting. How much of it would form wasn't calculated. At 300 °C rev-vdW-DF2 favours solid C after Pt(CH2CHCH2)2, by 1.39 eV an atom; and C after HI, by 0.52 eV an atom. The model keeps such atoms on top, for another dose to remove, so a real film may be less pure, or that solid. As the precursor lands, a ligand already lets go of much of its hold on the metal, so its binding includes that, and its first barriers aren't those of the whole molecule. Whether a search finds such a form is partly chance, and can make similar precursors' binding differ by over 2 eV. The precursor's carbon has no sink in the model's main runs, so any that stays shuts the face, and limits the growth by assumption. A lack of deposition by the precursor alone, or a window's upper end, is therefore no sign that it's stable. In the other limit, if its carbon can also become graphite with no barrier, which may be too easy, the precursor alone first goes on depositing at 50 °C in rev-vdW-DF2. Only bare C atoms and chains become graphite, so any other fragments can jam the face, and delay that by over 100 K. Growth counts as self-limited at 250 to 325 °C in rev-vdW-DF2; 300 to 400 °C in r²SCAN+rVV10; 275 °C in optB88-vdW, though it's unlimited at a lower temperature. Only thresholds tell the two apart, so it may still rise in step with the dose.", "rev-vdW-DF2": 523.0, "r²SCAN+rVV10": 323.0, "optB88-vdW": 548.0, "RPBE": 323.0}, {"member": "Pt(CH3)2(CO)2", "note": "None up to 923 K in rev-vdW-DF2, optB88-vdW and RPBE. Perhaps lower in r²SCAN+rVV10. With shared crowding, 323 K. The cycles already deposit from 323 K in rev-vdW-DF2 (solid C), 323 K in optB88-vdW (solid C) and 323 K in RPBE (solid C), and only the favouring of that solid keeps this from counting. How much of it would form wasn't calculated. The precursor's carbon has no sink in the model's main runs, so any that stays shuts the face, and limits the growth by assumption. A lack of deposition by the precursor alone, or a window's upper end, is therefore no sign that it's stable. In the other limit, if its carbon can also become graphite with no barrier, which may be too easy, the precursor alone first goes on depositing at 125 °C in rev-vdW-DF2. Only bare C atoms and chains become graphite, so any other fragments can jam the face, and delay that by over 100 K. Growth counts as self-limited at 125 °C in optB88-vdW, but may not be saturated, since at up to 100 K less the deposit rises steeply with a longer dose.", "r²SCAN+rVV10": 323.0}, {"member": "Pt(CH3)2(cod)", "note": "None up to 923 K in RPBE. The cycles already deposit from 598 K in rev-vdW-DF2 (solid C) and 623 K in optB88-vdW (solid C), and only the favouring of that solid keeps this from counting. How much of it would form wasn't calculated. As the precursor lands, a ligand already lets go of much of its hold on the metal, so its binding includes that, and its first barriers aren't those of the whole molecule. Whether a search finds such a form is partly chance, and can make similar precursors' binding differ by over 2 eV. The precursor's carbon has no sink in the model's main runs, so any that stays shuts the face, and limits the growth by assumption. A lack of deposition by the precursor alone, or a window's upper end, is therefore no sign that it's stable. In the other limit, if its carbon can also become graphite with no barrier, which may be too easy, the precursor alone first goes on depositing at 450 °C in rev-vdW-DF2. Only bare C atoms and chains become graphite, so any other fragments can jam the face, and delay that by over 100 K.", "rev-vdW-DF2": 723.0, "r²SCAN+rVV10": 548.0, "optB88-vdW": 748.0}, {"member": "Pt(CH3)3Cp", "note": "None up to 923 K in RPBE. Perhaps lower in rev-vdW-DF2. With shared crowding, 673 K. The cycles already deposit from 323 K in optB88-vdW (solid C), and only the favouring of that solid keeps this from counting. How much of it would form wasn't calculated. At 150 °C rev-vdW-DF2 favours solid C after Pt(CH3)3Cp, by 1.07 eV an atom; and C after HI, by 0.55 eV an atom. The model keeps such atoms on top, for another dose to remove, so a real film may be less pure, or that solid. As the precursor lands, a ligand already lets go of much of its hold on the metal, so its binding includes that, and its first barriers aren't those of the whole molecule. Whether a search finds such a form is partly chance, and can make similar precursors' binding differ by over 2 eV. The precursor's carbon has no sink in the model's main runs, so any that stays shuts the face, and limits the growth by assumption. A lack of deposition by the precursor alone, or a window's upper end, is therefore no sign that it's stable. In the other limit, if its carbon can also become graphite with no barrier, which may be too easy, the precursor alone first goes on depositing at 425 °C in rev-vdW-DF2. Only bare C atoms and chains become graphite, so any other fragments can jam the face, and delay that by over 100 K. At 375 °C in optB88-vdW the cycles don't settle, but swing, and their mean is given. Such swings need the model's uniform layer, and may not be real.", "rev-vdW-DF2": 323.0, "r²SCAN+rVV10": 398.0, "optB88-vdW": 698.0}, {"member": "Pt(MeCp)(CH3)3", "note": "None up to 923 K in RPBE. With shared crowding, 748 K. The cycles already deposit from 623 K in rev-vdW-DF2 (solid C) and 648 K in optB88-vdW (solid C), and only the favouring of that solid keeps this from counting. How much of it would form wasn't calculated. The precursor's carbon has no sink in the model's main runs, so any that stays shuts the face, and limits the growth by assumption. A lack of deposition by the precursor alone, or a window's upper end, is therefore no sign that it's stable. In the other limit, if its carbon can also become graphite with no barrier, which may be too easy, the precursor alone first goes on depositing at 425 °C in rev-vdW-DF2. Only bare C atoms and chains become graphite, so any other fragments can jam the face, and delay that by over 100 K. At 350 °C in r²SCAN+rVV10 the cycles don't settle, but swing, and their mean is given. Such swings need the model's uniform layer, and may not be real.", "rev-vdW-DF2": 723.0, "r²SCAN+rVV10": 573.0, "optB88-vdW": 773.0}, {"member": "Pt(PF3)4", "note": "None up to 923 K in RPBE. Perhaps lower in rev-vdW-DF2, r²SCAN+rVV10 and optB88-vdW. At 50 °C rev-vdW-DF2 favours solid PtI3 after HI, by 0.09 eV an atom. The model keeps such atoms on top, for another dose to remove, so a real film may be less pure, or that solid. ", "rev-vdW-DF2": 323.0, "r²SCAN+rVV10": 323.0, "optB88-vdW": 323.0}, {"member": "Pt(acac)2", "note": "None up to 923 K in RPBE. With shared crowding, 448 K. The cycles already deposit from 373 K in rev-vdW-DF2 (solid C) and 323 K in optB88-vdW (solid C), and only the favouring of that solid keeps this from counting. How much of it would form wasn't calculated. At 300 °C rev-vdW-DF2 favours solid C after Pt(acac)2, by 1.09 eV an atom; and C after HI, by 0.51 eV an atom. The model keeps such atoms on top, for another dose to remove, so a real film may be less pure, or that solid. The precursor's carbon has no sink in the model's main runs, so any that stays shuts the face, and limits the growth by assumption. A lack of deposition by the precursor alone, or a window's upper end, is therefore no sign that it's stable. In the other limit, if its carbon can also become graphite with no barrier, which may be too easy, the precursor alone first goes on depositing at 175 °C in rev-vdW-DF2. Only bare C atoms and chains become graphite, so any other fragments can jam the face, and delay that by over 100 K.", "rev-vdW-DF2": 423.0, "r²SCAN+rVV10": 373.0, "optB88-vdW": 548.0}, {"member": "PtF6", "note": "None up to 923 K in RPBE. Perhaps lower in rev-vdW-DF2, r²SCAN+rVV10 and optB88-vdW. At 100 °C rev-vdW-DF2 favours solid PtF4 after PtF6, by 0.26 eV an atom; and PtI3 after HI, by 0.05 eV an atom. The model keeps such atoms on top, for another dose to remove, so a real film may be less pure, or that solid. PtF4 or PtF5 leaves as fast as its vapour pressure in the model allows at 50 to 75 °C in rev-vdW-DF2; 175 to 225 °C in r²SCAN+rVV10; 125 to 150 °C in optB88-vdW. That rate is an upper bound, and the pressure can be several powers of ten off, so any etching, onset or end of growth there is unsure.", "rev-vdW-DF2": 323.0, "r²SCAN+rVV10": 323.0, "optB88-vdW": 323.0}], "agreement": {"margin": 25.0, "all methods but RPBE": {"on_each_member's_sign": {"agree": 7, "disagree": 0}, "on_each_pair's_order": {"agree": 12, "disagree": 3, "too_close_to_tell": 6}}, "all methods": {"on_each_member's_sign": {"agree": 7, "disagree": 0}, "on_each_pair's_order": {"agree": 12, "disagree": 3, "too_close_to_tell": 6}}, "rev-vdW-DF2 against r²SCAN+rVV10": {"on_each_member's_sign": {"agree": 7, "disagree": 0}, "on_each_pair's_order": {"agree": 12, "disagree": 2, "too_close_to_tell": 7}, "mean_difference": 71.4, "mean_absolute_difference_as_percent_of_the_mean_size": 22.7, "mean_absolute_difference_in_changes_between_members_as_percent_of_their_mean_size": 103.9}, "optB88-vdW against r²SCAN+rVV10": {"on_each_member's_sign": {"agree": 7, "disagree": 0}, "on_each_pair's_order": {"agree": 15, "disagree": 0, "too_close_to_tell": 6}, "mean_difference": 157.0, "mean_absolute_difference_as_percent_of_the_mean_size": 38.4, "mean_absolute_difference_in_changes_between_members_as_percent_of_their_mean_size": 107.8}}}, {"quantity": "the lowest temperature at which the precursor by itself goes on depositing its metal, or a carbide, nitride, oxide or phosphide of it, in K", "methods_and_checks": ["Our own mean-field simulations of thermal ALD on one face of the film, every 25 °C from 50 to 650 °C, with rate constants from plane-wave DFT: rev-vdW-DF2's structures and vibrations, and each functional's single points. Doses are 10 Pa of the precursor for 2 s and 100 Pa of each co-reactant for 10 s. optB88-vdW is close kin to rev-vdW-DF2, and RPBE has no dispersion, which can give a molecule a false barrier to landing. The model has only the film's own surface and buries free carbon only where a quantity says so, so it can miss the decomposition that ends a real window. It assumes that by-products never return, so that an uphill cycle can run, that a dose of Si or B limits itself, and that just one layer of a compound film can react in a cycle, and mixes freely. It also assumes that H and a co-reactant's own species don't crowd the precursor's, though in DFT's layers they do. Many windows rest on that, so a note gives rev-vdW-DF2's value with shared crowding where it differs. Each cycle has its own list of steps, whose choice can change a carbon-bearing precursor's growth hundreds of times, and decide whether there is any. A full layer can jam, since a step's products need their whole size in it, which can give a false lack of growth. Growth can be very sensitive to those sizes: making one residue 7% smaller cut one cycle's a hundredfold, and giving fragments that differ only in H their own sizes, in place of one, moved some onsets by over 200 K, in several functionals alike. Growth counts as the film's where it's near its composition, the precursor doesn't go on depositing with its residues, and no one foreign solid stays favoured, with over one atom a nm² of its foreign elements on the face, through all the doses (in unlimited growth, the precursor's) of the last cycle, or of most of the last ones where they swing. One usually is after some dose, so a real film may be impure. Growth doesn't count as self-limited where a longer dose of the precursor, or of a co-reactant with Al or Zn, was found to raise the deposit steeply, to several layers. All four functionals put every checked deposition from a halide, a carbonyl or RuO4 too far uphill, by about half of its enthalpy's mean size, so a lack of growth, or etching, may be false even where they agree. This model missed our pass mark against published processes (70% of each outcome right, and temperatures within 50 K, better than guessing their median and 75% in order). So did an earlier version, whose cases guided its changes. It ran at its own doses, on flat faces, and is fitted to no case, but wasn't built blind to any. Growth counted, self-limited or not, at any temperature that the paper tried, unless one foreign solid stayed favoured. The figures are rev-vdW-DF2's. Its new cases are too few for a pass. Of 6 processes that grew the metal, it grew it in 3, but all of those are just old cases with one more dose. In 6 that grew an oxide or a nitride, it grew no metal, but nothing else either. For 7 precursors, its temperatures of decomposition were a mean 219 K from the published ones (42% of the absolute temperature; +162 K with its sign), or 120 K (23%; +40 K) if their carbon can become graphite, against 85 K for guessing their median. Many of the published ones are only upper bounds, and one is disputed. On the old cases, which are no test of the changes, it grew the metal in 19 of the 24 that did (RPBE in 4, and rev-vdW-DF2 in 2 if every adsorbate crowds every other), and wrongly in 3 of the 11 that didn't. It was off by 78 K (16%; +58 K) in 18 lowest reported temperatures of growth, against 47 K for guessing, and by 267 K (50%; +255 K) in 8 of decomposition, or 126 K (24%; +37 K) with graphite, against 86 K. Temperatures outside 50 to 650 °C count as those ends, and without graphite 9 of the 15 precursors didn't decompose below 650 °C. Most of the processes that grew the metal burn the ligands of Ru, Rh or Ir, and none confirms the model's growth from a chloride, or of a silicide or an aluminide. The model also missed our pass mark on published processes for Co, Cu, Ni, Pt, W and four nitrides, with no silicide or aluminide among them. They were listed beforehand, but the model was then changed after runs on closely related cycles, and a few weren't calculated. In rev-vdW-DF2 it grew the metal in 13 of 15 that did (7 if every adsorbate crowds every other, and 4 in RPBE), though two of those were only a Cu precursor's own decomposition. The count stayed at 13 until more of nitrogen's steps were added, which made it 14, but that came after these results had been seen, so the gain is no test. It grew the metal in just 2 of 12 more that had been set aside as poorer tests. It grew a conducting nitride in 2 of 10 that did, and only from 450 °C. Of 28 that gave an oxide, another nitride or nothing, it wrongly grew the conductor in 11 (4 with that crowding), and nothing in 14. With O₂ or O₃ as the only co-reactant, all 12 processes of Co, Cu, Ni and W really gave oxides, but it gave the metal in 7. It was off by a mean 122 K (23% of the absolute temperature; +89 K with its sign) in 11 lowest reported temperatures of growth, most of all on the nitrides, against 79 K for guessing their median. In 11 temperatures of decomposition, many only bounds and none on Cu or Ni, it was off by 264 K (51%; +264 K), or 135 K (26%; +84 K) with graphite, against 66 K. Those figures count as 650 °C the 2 that didn't grow below that, and the 7 that didn't decompose (1 with graphite)."], "members": [{"member": "Pt(CH2CHCH2)2", "note": "Perhaps lower in rev-vdW-DF2, r²SCAN+rVV10 and optB88-vdW. As the precursor lands, a ligand already lets go of much of its hold on the metal, so its binding includes that, and its first barriers aren't those of the whole molecule. Whether a search finds such a form is partly chance, and can make similar precursors' binding differ by over 2 eV. The precursor's carbon has no sink in the model's main runs, so any that stays shuts the face, and limits the growth by assumption. A lack of deposition by the precursor alone, or a window's upper end, is therefore no sign that it's stable. In the other limit, if its carbon can also become graphite with no barrier, which may be too easy, the precursor alone first goes on depositing at 50 °C in rev-vdW-DF2. Only bare C atoms and chains become graphite, so any other fragments can jam the face, and delay that by over 100 K.", "rev-vdW-DF2": 323.0, "r²SCAN+rVV10": 323.0, "optB88-vdW": 323.0, "RPBE": 473.0}, {"member": "Pt(CH3)2(CO)2", "note": "With shared crowding, 473 K. The precursor's carbon has no sink in the model's main runs, so any that stays shuts the face, and limits the growth by assumption. A lack of deposition by the precursor alone, or a window's upper end, is therefore no sign that it's stable. In the other limit, if its carbon can also become graphite with no barrier, which may be too easy, the precursor alone first goes on depositing at 125 °C in rev-vdW-DF2. Only bare C atoms and chains become graphite, so any other fragments can jam the face, and delay that by over 100 K.", "rev-vdW-DF2": 398.0, "r²SCAN+rVV10": 398.0, "optB88-vdW": 398.0, "RPBE": 398.0}, {"member": "Pt(CH3)2(cod)", "note": "No temperature can be given in rev-vdW-DF2, r²SCAN+rVV10, optB88-vdW and RPBE. As the precursor lands, a ligand already lets go of much of its hold on the metal, so its binding includes that, and its first barriers aren't those of the whole molecule. Whether a search finds such a form is partly chance, and can make similar precursors' binding differ by over 2 eV. The precursor's carbon has no sink in the model's main runs, so any that stays shuts the face, and limits the growth by assumption. A lack of deposition by the precursor alone, or a window's upper end, is therefore no sign that it's stable. In the other limit, if its carbon can also become graphite with no barrier, which may be too easy, the precursor alone first goes on depositing at 450 °C in rev-vdW-DF2. Only bare C atoms and chains become graphite, so any other fragments can jam the face, and delay that by over 100 K."}, {"member": "Pt(CH3)3Cp", "note": "No temperature can be given in rev-vdW-DF2, r²SCAN+rVV10 and RPBE. As the precursor lands, a ligand already lets go of much of its hold on the metal, so its binding includes that, and its first barriers aren't those of the whole molecule. Whether a search finds such a form is partly chance, and can make similar precursors' binding differ by over 2 eV. The precursor's carbon has no sink in the model's main runs, so any that stays shuts the face, and limits the growth by assumption. A lack of deposition by the precursor alone, or a window's upper end, is therefore no sign that it's stable. In the other limit, if its carbon can also become graphite with no barrier, which may be too easy, the precursor alone first goes on depositing at 425 °C in rev-vdW-DF2. Only bare C atoms and chains become graphite, so any other fragments can jam the face, and delay that by over 100 K.", "optB88-vdW": 923.0}, {"member": "Pt(MeCp)(CH3)3", "note": "No temperature can be given in rev-vdW-DF2, r²SCAN+rVV10 and RPBE. The precursor's carbon has no sink in the model's main runs, so any that stays shuts the face, and limits the growth by assumption. A lack of deposition by the precursor alone, or a window's upper end, is therefore no sign that it's stable. In the other limit, if its carbon can also become graphite with no barrier, which may be too easy, the precursor alone first goes on depositing at 425 °C in rev-vdW-DF2. Only bare C atoms and chains become graphite, so any other fragments can jam the face, and delay that by over 100 K.", "optB88-vdW": 923.0}, {"member": "Pt(PF3)4", "note": "None up to 923 K in RPBE. Perhaps lower in rev-vdW-DF2, r²SCAN+rVV10 and optB88-vdW.", "rev-vdW-DF2": 323.0, "r²SCAN+rVV10": 323.0, "optB88-vdW": 323.0}, {"member": "Pt(acac)2", "note": "No temperature can be given in rev-vdW-DF2 and RPBE. The precursor's carbon has no sink in the model's main runs, so any that stays shuts the face, and limits the growth by assumption. A lack of deposition by the precursor alone, or a window's upper end, is therefore no sign that it's stable. In the other limit, if its carbon can also become graphite with no barrier, which may be too easy, the precursor alone first goes on depositing at 175 °C in rev-vdW-DF2. Only bare C atoms and chains become graphite, so any other fragments can jam the face, and delay that by over 100 K.", "r²SCAN+rVV10": 673.0, "optB88-vdW": 598.0}, {"member": "PtF6", "note": "None up to 923 K in rev-vdW-DF2, r²SCAN+rVV10, optB88-vdW and RPBE. PtF4 leaves as fast as its vapour pressure in the model allows at 50 to 75 °C in rev-vdW-DF2; 175 °C in r²SCAN+rVV10; 125 °C in optB88-vdW. That rate is an upper bound, and the pressure can be several powers of ten off, so any etching, onset or end of growth there is unsure."}], "agreement": {"margin": 25.0, "all methods but RPBE": {"on_each_member's_sign": {"agree": 4, "disagree": 0}, "on_each_pair's_order": {"agree": 5, "disagree": 0, "too_close_to_tell": 1}}, "all methods": {"on_each_member's_sign": {"agree": 4, "disagree": 0}, "on_each_pair's_order": {"agree": 4, "disagree": 1, "too_close_to_tell": 1}}, "r²SCAN+rVV10 against optB88-vdW": {"on_each_member's_sign": {"agree": 4, "disagree": 0}, "on_each_pair's_order": {"agree": 5, "disagree": 0, "too_close_to_tell": 1}, "mean_difference": 18.8, "mean_absolute_difference_as_percent_of_the_mean_size": 4.6, "mean_absolute_difference_in_changes_between_members_as_percent_of_their_mean_size": 25.0}, "rev-vdW-DF2 against optB88-vdW": {"on_each_member's_sign": {"agree": 3, "disagree": 0}, "on_each_pair's_order": {"agree": 2, "disagree": 0, "too_close_to_tell": 1}, "mean_difference": 0.0, "mean_absolute_difference_as_percent_of_the_mean_size": 0.0, "mean_absolute_difference_in_changes_between_members_as_percent_of_their_mean_size": 0.0}, "RPBE against optB88-vdW": {"on_each_member's_sign": {"agree": 2, "disagree": 0}, "on_each_pair's_order": {"agree": 0, "disagree": 1}, "mean_difference": 75.0, "mean_absolute_difference_as_percent_of_the_mean_size": 20.8, "mean_absolute_difference_in_changes_between_members_as_percent_of_their_mean_size": 200.0}}}, {"quantity": "the lowest temperature at which one dose of the precursor by itself leaves a C atom a nm² in broken ligands, in K", "methods_and_checks": ["Our own mean-field simulations of thermal ALD on one face of the film, every 25 °C from 50 to 650 °C, with rate constants from plane-wave DFT: rev-vdW-DF2's structures and vibrations, and each functional's single points. Doses are 10 Pa of the precursor for 2 s and 100 Pa of each co-reactant for 10 s. optB88-vdW is close kin to rev-vdW-DF2, and RPBE has no dispersion, which can give a molecule a false barrier to landing. The model has only the film's own surface and buries free carbon only where a quantity says so, so it can miss the decomposition that ends a real window. It assumes that by-products never return, so that an uphill cycle can run, that a dose of Si or B limits itself, and that just one layer of a compound film can react in a cycle, and mixes freely. It also assumes that H and a co-reactant's own species don't crowd the precursor's, though in DFT's layers they do. Many windows rest on that, so a note gives rev-vdW-DF2's value with shared crowding where it differs. Each cycle has its own list of steps, whose choice can change a carbon-bearing precursor's growth hundreds of times, and decide whether there is any. A full layer can jam, since a step's products need their whole size in it, which can give a false lack of growth. Growth can be very sensitive to those sizes: making one residue 7% smaller cut one cycle's a hundredfold, and giving fragments that differ only in H their own sizes, in place of one, moved some onsets by over 200 K, in several functionals alike. Growth counts as the film's where it's near its composition, the precursor doesn't go on depositing with its residues, and no one foreign solid stays favoured, with over one atom a nm² of its foreign elements on the face, through all the doses (in unlimited growth, the precursor's) of the last cycle, or of most of the last ones where they swing. One usually is after some dose, so a real film may be impure. Growth doesn't count as self-limited where a longer dose of the precursor, or of a co-reactant with Al or Zn, was found to raise the deposit steeply, to several layers. All four functionals put every checked deposition from a halide, a carbonyl or RuO4 too far uphill, by about half of its enthalpy's mean size, so a lack of growth, or etching, may be false even where they agree. This model missed our pass mark against published processes (70% of each outcome right, and temperatures within 50 K, better than guessing their median and 75% in order). So did an earlier version, whose cases guided its changes. It ran at its own doses, on flat faces, and is fitted to no case, but wasn't built blind to any. Growth counted, self-limited or not, at any temperature that the paper tried, unless one foreign solid stayed favoured. The figures are rev-vdW-DF2's. Its new cases are too few for a pass. Of 6 processes that grew the metal, it grew it in 3, but all of those are just old cases with one more dose. In 6 that grew an oxide or a nitride, it grew no metal, but nothing else either. For 7 precursors, its temperatures of decomposition were a mean 219 K from the published ones (42% of the absolute temperature; +162 K with its sign), or 120 K (23%; +40 K) if their carbon can become graphite, against 85 K for guessing their median. Many of the published ones are only upper bounds, and one is disputed. On the old cases, which are no test of the changes, it grew the metal in 19 of the 24 that did (RPBE in 4, and rev-vdW-DF2 in 2 if every adsorbate crowds every other), and wrongly in 3 of the 11 that didn't. It was off by 78 K (16%; +58 K) in 18 lowest reported temperatures of growth, against 47 K for guessing, and by 267 K (50%; +255 K) in 8 of decomposition, or 126 K (24%; +37 K) with graphite, against 86 K. Temperatures outside 50 to 650 °C count as those ends, and without graphite 9 of the 15 precursors didn't decompose below 650 °C. Most of the processes that grew the metal burn the ligands of Ru, Rh or Ir, and none confirms the model's growth from a chloride, or of a silicide or an aluminide. The model also missed our pass mark on published processes for Co, Cu, Ni, Pt, W and four nitrides, with no silicide or aluminide among them. They were listed beforehand, but the model was then changed after runs on closely related cycles, and a few weren't calculated. In rev-vdW-DF2 it grew the metal in 13 of 15 that did (7 if every adsorbate crowds every other, and 4 in RPBE), though two of those were only a Cu precursor's own decomposition. The count stayed at 13 until more of nitrogen's steps were added, which made it 14, but that came after these results had been seen, so the gain is no test. It grew the metal in just 2 of 12 more that had been set aside as poorer tests. It grew a conducting nitride in 2 of 10 that did, and only from 450 °C. Of 28 that gave an oxide, another nitride or nothing, it wrongly grew the conductor in 11 (4 with that crowding), and nothing in 14. With O₂ or O₃ as the only co-reactant, all 12 processes of Co, Cu, Ni and W really gave oxides, but it gave the metal in 7. It was off by a mean 122 K (23% of the absolute temperature; +89 K with its sign) in 11 lowest reported temperatures of growth, most of all on the nitrides, against 79 K for guessing their median. In 11 temperatures of decomposition, many only bounds and none on Cu or Ni, it was off by 264 K (51%; +264 K), or 135 K (26%; +84 K) with graphite, against 66 K. Those figures count as 650 °C the 2 that didn't grow below that, and the 7 that didn't decompose (1 with graphite)."], "members": [{"member": "Pt(CH2CHCH2)2", "note": "Perhaps lower in rev-vdW-DF2, r²SCAN+rVV10 and optB88-vdW. As the precursor lands, a ligand already lets go of much of its hold on the metal, so its binding includes that, and its first barriers aren't those of the whole molecule. Whether a search finds such a form is partly chance, and can make similar precursors' binding differ by over 2 eV. The precursor's carbon has no sink in the model's main runs, so any that stays shuts the face, and limits the growth by assumption. A lack of deposition by the precursor alone, or a window's upper end, is therefore no sign that it's stable. In the other limit, if its carbon can also become graphite with no barrier, which may be too easy, the precursor alone first goes on depositing at 50 °C in rev-vdW-DF2. Only bare C atoms and chains become graphite, so any other fragments can jam the face, and delay that by over 100 K.", "rev-vdW-DF2": 323.0, "r²SCAN+rVV10": 323.0, "optB88-vdW": 323.0, "RPBE": 348.0}, {"member": "Pt(CH3)2(CO)2", "note": "Perhaps lower in rev-vdW-DF2, r²SCAN+rVV10, optB88-vdW and RPBE. The precursor's carbon has no sink in the model's main runs, so any that stays shuts the face, and limits the growth by assumption. A lack of deposition by the precursor alone, or a window's upper end, is therefore no sign that it's stable. In the other limit, if its carbon can also become graphite with no barrier, which may be too easy, the precursor alone first goes on depositing at 125 °C in rev-vdW-DF2. Only bare C atoms and chains become graphite, so any other fragments can jam the face, and delay that by over 100 K.", "rev-vdW-DF2": 323.0, "r²SCAN+rVV10": 323.0, "optB88-vdW": 323.0, "RPBE": 323.0}, {"member": "Pt(CH3)2(cod)", "note": "None up to 923 K in RPBE. Perhaps lower in rev-vdW-DF2, r²SCAN+rVV10 and optB88-vdW. As the precursor lands, a ligand already lets go of much of its hold on the metal, so its binding includes that, and its first barriers aren't those of the whole molecule. Whether a search finds such a form is partly chance, and can make similar precursors' binding differ by over 2 eV. The precursor's carbon has no sink in the model's main runs, so any that stays shuts the face, and limits the growth by assumption. A lack of deposition by the precursor alone, or a window's upper end, is therefore no sign that it's stable. In the other limit, if its carbon can also become graphite with no barrier, which may be too easy, the precursor alone first goes on depositing at 450 °C in rev-vdW-DF2. Only bare C atoms and chains become graphite, so any other fragments can jam the face, and delay that by over 100 K.", "rev-vdW-DF2": 323.0, "r²SCAN+rVV10": 323.0, "optB88-vdW": 323.0}, {"member": "Pt(CH3)3Cp", "note": "None up to 923 K in RPBE. Perhaps lower in rev-vdW-DF2, r²SCAN+rVV10 and optB88-vdW. As the precursor lands, a ligand already lets go of much of its hold on the metal, so its binding includes that, and its first barriers aren't those of the whole molecule. Whether a search finds such a form is partly chance, and can make similar precursors' binding differ by over 2 eV. The precursor's carbon has no sink in the model's main runs, so any that stays shuts the face, and limits the growth by assumption. A lack of deposition by the precursor alone, or a window's upper end, is therefore no sign that it's stable. In the other limit, if its carbon can also become graphite with no barrier, which may be too easy, the precursor alone first goes on depositing at 425 °C in rev-vdW-DF2. Only bare C atoms and chains become graphite, so any other fragments can jam the face, and delay that by over 100 K.", "rev-vdW-DF2": 323.0, "r²SCAN+rVV10": 323.0, "optB88-vdW": 323.0}, {"member": "Pt(MeCp)(CH3)3", "note": "None up to 923 K in RPBE. Perhaps lower in rev-vdW-DF2, r²SCAN+rVV10 and optB88-vdW. The precursor's carbon has no sink in the model's main runs, so any that stays shuts the face, and limits the growth by assumption. A lack of deposition by the precursor alone, or a window's upper end, is therefore no sign that it's stable. In the other limit, if its carbon can also become graphite with no barrier, which may be too easy, the precursor alone first goes on depositing at 425 °C in rev-vdW-DF2. Only bare C atoms and chains become graphite, so any other fragments can jam the face, and delay that by over 100 K.", "rev-vdW-DF2": 323.0, "r²SCAN+rVV10": 323.0, "optB88-vdW": 323.0}, {"member": "Pt(acac)2", "note": "None up to 923 K in RPBE. Perhaps lower in rev-vdW-DF2, r²SCAN+rVV10 and optB88-vdW. The precursor's carbon has no sink in the model's main runs, so any that stays shuts the face, and limits the growth by assumption. A lack of deposition by the precursor alone, or a window's upper end, is therefore no sign that it's stable. In the other limit, if its carbon can also become graphite with no barrier, which may be too easy, the precursor alone first goes on depositing at 175 °C in rev-vdW-DF2. Only bare C atoms and chains become graphite, so any other fragments can jam the face, and delay that by over 100 K.", "rev-vdW-DF2": 323.0, "r²SCAN+rVV10": 323.0, "optB88-vdW": 323.0}], "agreement": {"margin": 25.0, "all methods but RPBE": {"on_each_member's_sign": {"agree": 6, "disagree": 0}, "on_each_pair's_order": {"agree": 0, "disagree": 0, "too_close_to_tell": 15}}, "all methods": {"on_each_member's_sign": {"agree": 6, "disagree": 0}, "on_each_pair's_order": {"agree": 0, "disagree": 0, "too_close_to_tell": 15}}, "r²SCAN+rVV10 against rev-vdW-DF2": {"on_each_member's_sign": {"agree": 6, "disagree": 0}, "on_each_pair's_order": {"agree": 0, "disagree": 0, "too_close_to_tell": 15}, "mean_difference": 0.0, "mean_absolute_difference_as_percent_of_the_mean_size": 0.0, "mean_absolute_difference_in_changes_between_members_as_percent_of_their_mean_size": null}, "optB88-vdW against rev-vdW-DF2": {"on_each_member's_sign": {"agree": 6, "disagree": 0}, "on_each_pair's_order": {"agree": 0, "disagree": 0, "too_close_to_tell": 15}, "mean_difference": 0.0, "mean_absolute_difference_as_percent_of_the_mean_size": 0.0, "mean_absolute_difference_in_changes_between_members_as_percent_of_their_mean_size": null}, "RPBE against rev-vdW-DF2": {"on_each_member's_sign": {"agree": 2, "disagree": 0}, "on_each_pair's_order": {"agree": 0, "disagree": 0, "too_close_to_tell": 1}, "mean_difference": 12.5, "mean_absolute_difference_as_percent_of_the_mean_size": 3.9, "mean_absolute_difference_in_changes_between_members_as_percent_of_their_mean_size": null}}}, {"quantity": "the lowest temperature at which the precursor by itself goes on depositing if its carbon can also become graphite with no barrier, in K", "methods_and_checks": ["Our own mean-field simulations of thermal ALD on one face of the film, every 25 °C from 50 to 650 °C, with rate constants from plane-wave DFT: rev-vdW-DF2's structures and vibrations, and each functional's single points. Doses are 10 Pa of the precursor for 2 s and 100 Pa of each co-reactant for 10 s. optB88-vdW is close kin to rev-vdW-DF2, and RPBE has no dispersion, which can give a molecule a false barrier to landing. The model has only the film's own surface and buries free carbon only where a quantity says so, so it can miss the decomposition that ends a real window. It assumes that by-products never return, so that an uphill cycle can run, that a dose of Si or B limits itself, and that just one layer of a compound film can react in a cycle, and mixes freely. It also assumes that H and a co-reactant's own species don't crowd the precursor's, though in DFT's layers they do. Many windows rest on that, so a note gives rev-vdW-DF2's value with shared crowding where it differs. Each cycle has its own list of steps, whose choice can change a carbon-bearing precursor's growth hundreds of times, and decide whether there is any. A full layer can jam, since a step's products need their whole size in it, which can give a false lack of growth. Growth can be very sensitive to those sizes: making one residue 7% smaller cut one cycle's a hundredfold, and giving fragments that differ only in H their own sizes, in place of one, moved some onsets by over 200 K, in several functionals alike. Growth counts as the film's where it's near its composition, the precursor doesn't go on depositing with its residues, and no one foreign solid stays favoured, with over one atom a nm² of its foreign elements on the face, through all the doses (in unlimited growth, the precursor's) of the last cycle, or of most of the last ones where they swing. One usually is after some dose, so a real film may be impure. Growth doesn't count as self-limited where a longer dose of the precursor, or of a co-reactant with Al or Zn, was found to raise the deposit steeply, to several layers. All four functionals put every checked deposition from a halide, a carbonyl or RuO4 too far uphill, by about half of its enthalpy's mean size, so a lack of growth, or etching, may be false even where they agree. This model missed our pass mark against published processes (70% of each outcome right, and temperatures within 50 K, better than guessing their median and 75% in order). So did an earlier version, whose cases guided its changes. It ran at its own doses, on flat faces, and is fitted to no case, but wasn't built blind to any. Growth counted, self-limited or not, at any temperature that the paper tried, unless one foreign solid stayed favoured. The figures are rev-vdW-DF2's. Its new cases are too few for a pass. Of 6 processes that grew the metal, it grew it in 3, but all of those are just old cases with one more dose. In 6 that grew an oxide or a nitride, it grew no metal, but nothing else either. For 7 precursors, its temperatures of decomposition were a mean 219 K from the published ones (42% of the absolute temperature; +162 K with its sign), or 120 K (23%; +40 K) if their carbon can become graphite, against 85 K for guessing their median. Many of the published ones are only upper bounds, and one is disputed. On the old cases, which are no test of the changes, it grew the metal in 19 of the 24 that did (RPBE in 4, and rev-vdW-DF2 in 2 if every adsorbate crowds every other), and wrongly in 3 of the 11 that didn't. It was off by 78 K (16%; +58 K) in 18 lowest reported temperatures of growth, against 47 K for guessing, and by 267 K (50%; +255 K) in 8 of decomposition, or 126 K (24%; +37 K) with graphite, against 86 K. Temperatures outside 50 to 650 °C count as those ends, and without graphite 9 of the 15 precursors didn't decompose below 650 °C. Most of the processes that grew the metal burn the ligands of Ru, Rh or Ir, and none confirms the model's growth from a chloride, or of a silicide or an aluminide. The model also missed our pass mark on published processes for Co, Cu, Ni, Pt, W and four nitrides, with no silicide or aluminide among them. They were listed beforehand, but the model was then changed after runs on closely related cycles, and a few weren't calculated. In rev-vdW-DF2 it grew the metal in 13 of 15 that did (7 if every adsorbate crowds every other, and 4 in RPBE), though two of those were only a Cu precursor's own decomposition. The count stayed at 13 until more of nitrogen's steps were added, which made it 14, but that came after these results had been seen, so the gain is no test. It grew the metal in just 2 of 12 more that had been set aside as poorer tests. It grew a conducting nitride in 2 of 10 that did, and only from 450 °C. Of 28 that gave an oxide, another nitride or nothing, it wrongly grew the conductor in 11 (4 with that crowding), and nothing in 14. With O₂ or O₃ as the only co-reactant, all 12 processes of Co, Cu, Ni and W really gave oxides, but it gave the metal in 7. It was off by a mean 122 K (23% of the absolute temperature; +89 K with its sign) in 11 lowest reported temperatures of growth, most of all on the nitrides, against 79 K for guessing their median. In 11 temperatures of decomposition, many only bounds and none on Cu or Ni, it was off by 264 K (51%; +264 K), or 135 K (26%; +84 K) with graphite, against 66 K. Those figures count as 650 °C the 2 that didn't grow below that, and the 7 that didn't decompose (1 with graphite)."], "members": [{"member": "Pt(CH2CHCH2)2", "note": "Perhaps lower in rev-vdW-DF2, r²SCAN+rVV10 and optB88-vdW. As the precursor lands, a ligand already lets go of much of its hold on the metal, so its binding includes that, and its first barriers aren't those of the whole molecule. Whether a search finds such a form is partly chance, and can make similar precursors' binding differ by over 2 eV. The precursor's carbon has no sink in the model's main runs, so any that stays shuts the face, and limits the growth by assumption. A lack of deposition by the precursor alone, or a window's upper end, is therefore no sign that it's stable. In the other limit, if its carbon can also become graphite with no barrier, which may be too easy, the precursor alone first goes on depositing at 50 °C in rev-vdW-DF2. Only bare C atoms and chains become graphite, so any other fragments can jam the face, and delay that by over 100 K.", "rev-vdW-DF2": 323.0, "r²SCAN+rVV10": 323.0, "optB88-vdW": 323.0, "RPBE": 473.0}, {"member": "Pt(CH3)2(CO)2", "note": "With shared crowding, 473 K. The precursor's carbon has no sink in the model's main runs, so any that stays shuts the face, and limits the growth by assumption. A lack of deposition by the precursor alone, or a window's upper end, is therefore no sign that it's stable. In the other limit, if its carbon can also become graphite with no barrier, which may be too easy, the precursor alone first goes on depositing at 125 °C in rev-vdW-DF2. Only bare C atoms and chains become graphite, so any other fragments can jam the face, and delay that by over 100 K.", "rev-vdW-DF2": 398.0, "r²SCAN+rVV10": 398.0, "optB88-vdW": 398.0, "RPBE": 398.0}, {"member": "Pt(CH3)2(cod)", "note": "No temperature can be given in RPBE. With shared crowding, 673 K. As the precursor lands, a ligand already lets go of much of its hold on the metal, so its binding includes that, and its first barriers aren't those of the whole molecule. Whether a search finds such a form is partly chance, and can make similar precursors' binding differ by over 2 eV. The precursor's carbon has no sink in the model's main runs, so any that stays shuts the face, and limits the growth by assumption. A lack of deposition by the precursor alone, or a window's upper end, is therefore no sign that it's stable. In the other limit, if its carbon can also become graphite with no barrier, which may be too easy, the precursor alone first goes on depositing at 450 °C in rev-vdW-DF2. Only bare C atoms and chains become graphite, so any other fragments can jam the face, and delay that by over 100 K.", "rev-vdW-DF2": 723.0, "r²SCAN+rVV10": 773.0, "optB88-vdW": 673.0}, {"member": "Pt(CH3)3Cp", "note": "No temperature can be given in RPBE. With shared crowding, 723 K. As the precursor lands, a ligand already lets go of much of its hold on the metal, so its binding includes that, and its first barriers aren't those of the whole molecule. Whether a search finds such a form is partly chance, and can make similar precursors' binding differ by over 2 eV. The precursor's carbon has no sink in the model's main runs, so any that stays shuts the face, and limits the growth by assumption. A lack of deposition by the precursor alone, or a window's upper end, is therefore no sign that it's stable. In the other limit, if its carbon can also become graphite with no barrier, which may be too easy, the precursor alone first goes on depositing at 425 °C in rev-vdW-DF2. Only bare C atoms and chains become graphite, so any other fragments can jam the face, and delay that by over 100 K.", "rev-vdW-DF2": 698.0, "r²SCAN+rVV10": 773.0, "optB88-vdW": 698.0}, {"member": "Pt(MeCp)(CH3)3", "note": "No temperature can be given in RPBE. With shared crowding, 673 K. The precursor's carbon has no sink in the model's main runs, so any that stays shuts the face, and limits the growth by assumption. A lack of deposition by the precursor alone, or a window's upper end, is therefore no sign that it's stable. In the other limit, if its carbon can also become graphite with no barrier, which may be too easy, the precursor alone first goes on depositing at 425 °C in rev-vdW-DF2. Only bare C atoms and chains become graphite, so any other fragments can jam the face, and delay that by over 100 K.", "rev-vdW-DF2": 698.0, "r²SCAN+rVV10": 748.0, "optB88-vdW": 498.0}, {"member": "Pt(acac)2", "note": "No temperature can be given in RPBE. With shared crowding, 473 K. The precursor's carbon has no sink in the model's main runs, so any that stays shuts the face, and limits the growth by assumption. A lack of deposition by the precursor alone, or a window's upper end, is therefore no sign that it's stable. In the other limit, if its carbon can also become graphite with no barrier, which may be too easy, the precursor alone first goes on depositing at 175 °C in rev-vdW-DF2. Only bare C atoms and chains become graphite, so any other fragments can jam the face, and delay that by over 100 K.", "rev-vdW-DF2": 448.0, "r²SCAN+rVV10": 423.0, "optB88-vdW": 473.0}], "agreement": {"margin": 25.0, "all methods but RPBE": {"on_each_member's_sign": {"agree": 6, "disagree": 0}, "on_each_pair's_order": {"agree": 10, "disagree": 0, "too_close_to_tell": 5}}, "all methods": {"on_each_member's_sign": {"agree": 6, "disagree": 0}, "on_each_pair's_order": {"agree": 9, "disagree": 1, "too_close_to_tell": 5}}, "r²SCAN+rVV10 against rev-vdW-DF2": {"on_each_member's_sign": {"agree": 6, "disagree": 0}, "on_each_pair's_order": {"agree": 11, "disagree": 0, "too_close_to_tell": 4}, "mean_difference": 25.0, "mean_absolute_difference_as_percent_of_the_mean_size": 6.1, "mean_absolute_difference_in_changes_between_members_as_percent_of_their_mean_size": 22.2}, "optB88-vdW against rev-vdW-DF2": {"on_each_member's_sign": {"agree": 6, "disagree": 0}, "on_each_pair's_order": {"agree": 11, "disagree": 0, "too_close_to_tell": 4}, "mean_difference": -37.5, "mean_absolute_difference_as_percent_of_the_mean_size": 8.4, "mean_absolute_difference_in_changes_between_members_as_percent_of_their_mean_size": 40.5}, "RPBE against rev-vdW-DF2": {"on_each_member's_sign": {"agree": 2, "disagree": 0}, "on_each_pair's_order": {"agree": 0, "disagree": 1}, "mean_difference": 75.0, "mean_absolute_difference_as_percent_of_the_mean_size": 20.8, "mean_absolute_difference_in_changes_between_members_as_percent_of_their_mean_size": 200.0}}}, {"quantity": "the width of the film's window of self-limited growth up to 400 °C, in K (25 for each temperature in it)", "methods_and_checks": ["Our own mean-field simulations of thermal ALD on one face of the film, every 25 °C from 50 to 650 °C, with rate constants from plane-wave DFT: rev-vdW-DF2's structures and vibrations, and each functional's single points. Doses are 10 Pa of the precursor for 2 s and 100 Pa of each co-reactant for 10 s. optB88-vdW is close kin to rev-vdW-DF2, and RPBE has no dispersion, which can give a molecule a false barrier to landing. The model has only the film's own surface and buries free carbon only where a quantity says so, so it can miss the decomposition that ends a real window. It assumes that by-products never return, so that an uphill cycle can run, that a dose of Si or B limits itself, and that just one layer of a compound film can react in a cycle, and mixes freely. It also assumes that H and a co-reactant's own species don't crowd the precursor's, though in DFT's layers they do. Many windows rest on that, so a note gives rev-vdW-DF2's value with shared crowding where it differs. Each cycle has its own list of steps, whose choice can change a carbon-bearing precursor's growth hundreds of times, and decide whether there is any. A full layer can jam, since a step's products need their whole size in it, which can give a false lack of growth. Growth can be very sensitive to those sizes: making one residue 7% smaller cut one cycle's a hundredfold, and giving fragments that differ only in H their own sizes, in place of one, moved some onsets by over 200 K, in several functionals alike. Growth counts as the film's where it's near its composition, the precursor doesn't go on depositing with its residues, and no one foreign solid stays favoured, with over one atom a nm² of its foreign elements on the face, through all the doses (in unlimited growth, the precursor's) of the last cycle, or of most of the last ones where they swing. One usually is after some dose, so a real film may be impure. Growth doesn't count as self-limited where a longer dose of the precursor, or of a co-reactant with Al or Zn, was found to raise the deposit steeply, to several layers. All four functionals put every checked deposition from a halide, a carbonyl or RuO4 too far uphill, by about half of its enthalpy's mean size, so a lack of growth, or etching, may be false even where they agree. This model missed our pass mark against published processes (70% of each outcome right, and temperatures within 50 K, better than guessing their median and 75% in order). So did an earlier version, whose cases guided its changes. It ran at its own doses, on flat faces, and is fitted to no case, but wasn't built blind to any. Growth counted, self-limited or not, at any temperature that the paper tried, unless one foreign solid stayed favoured. The figures are rev-vdW-DF2's. Its new cases are too few for a pass. Of 6 processes that grew the metal, it grew it in 3, but all of those are just old cases with one more dose. In 6 that grew an oxide or a nitride, it grew no metal, but nothing else either. For 7 precursors, its temperatures of decomposition were a mean 219 K from the published ones (42% of the absolute temperature; +162 K with its sign), or 120 K (23%; +40 K) if their carbon can become graphite, against 85 K for guessing their median. Many of the published ones are only upper bounds, and one is disputed. On the old cases, which are no test of the changes, it grew the metal in 19 of the 24 that did (RPBE in 4, and rev-vdW-DF2 in 2 if every adsorbate crowds every other), and wrongly in 3 of the 11 that didn't. It was off by 78 K (16%; +58 K) in 18 lowest reported temperatures of growth, against 47 K for guessing, and by 267 K (50%; +255 K) in 8 of decomposition, or 126 K (24%; +37 K) with graphite, against 86 K. Temperatures outside 50 to 650 °C count as those ends, and without graphite 9 of the 15 precursors didn't decompose below 650 °C. Most of the processes that grew the metal burn the ligands of Ru, Rh or Ir, and none confirms the model's growth from a chloride, or of a silicide or an aluminide. The model also missed our pass mark on published processes for Co, Cu, Ni, Pt, W and four nitrides, with no silicide or aluminide among them. They were listed beforehand, but the model was then changed after runs on closely related cycles, and a few weren't calculated. In rev-vdW-DF2 it grew the metal in 13 of 15 that did (7 if every adsorbate crowds every other, and 4 in RPBE), though two of those were only a Cu precursor's own decomposition. The count stayed at 13 until more of nitrogen's steps were added, which made it 14, but that came after these results had been seen, so the gain is no test. It grew the metal in just 2 of 12 more that had been set aside as poorer tests. It grew a conducting nitride in 2 of 10 that did, and only from 450 °C. Of 28 that gave an oxide, another nitride or nothing, it wrongly grew the conductor in 11 (4 with that crowding), and nothing in 14. With O₂ or O₃ as the only co-reactant, all 12 processes of Co, Cu, Ni and W really gave oxides, but it gave the metal in 7. It was off by a mean 122 K (23% of the absolute temperature; +89 K with its sign) in 11 lowest reported temperatures of growth, most of all on the nitrides, against 79 K for guessing their median. In 11 temperatures of decomposition, many only bounds and none on Cu or Ni, it was off by 264 K (51%; +264 K), or 135 K (26%; +84 K) with graphite, against 66 K. Those figures count as 650 °C the 2 that didn't grow below that, and the 7 that didn't decompose (1 with graphite)."], "members": [{"member": "Pt(CH2CHCH2)2", "note": "With shared crowding, 50 K. The precursor's own deposition leaves 75 K of rev-vdW-DF2's window if its carbon can also become graphite with no barrier. At 300 °C rev-vdW-DF2 favours solid C after Pt(CH2CHCH2)2, by 1.39 eV an atom; and C after HI, by 0.52 eV an atom. The model keeps such atoms on top, for another dose to remove, so a real film may be less pure, or that solid. As the precursor lands, a ligand already lets go of much of its hold on the metal, so its binding includes that, and its first barriers aren't those of the whole molecule. Whether a search finds such a form is partly chance, and can make similar precursors' binding differ by over 2 eV. The precursor's carbon has no sink in the model's main runs, so any that stays shuts the face, and limits the growth by assumption. A lack of deposition by the precursor alone, or a window's upper end, is therefore no sign that it's stable. In the other limit, if its carbon can also become graphite with no barrier, which may be too easy, the precursor alone first goes on depositing at 50 °C in rev-vdW-DF2. Only bare C atoms and chains become graphite, so any other fragments can jam the face, and delay that by over 100 K. Growth counts as self-limited at 250 to 325 °C in rev-vdW-DF2; 300 to 400 °C in r²SCAN+rVV10; 275 °C in optB88-vdW, though it's unlimited at a lower temperature. Only thresholds tell the two apart, so it may still rise in step with the dose.", "rev-vdW-DF2": 100.0, "r²SCAN+rVV10": 150.0, "optB88-vdW": 25.0, "RPBE": 100.0}, {"member": "Pt(CH3)2(CO)2", "note": "With shared crowding, 50 K. The precursor's carbon has no sink in the model's main runs, so any that stays shuts the face, and limits the growth by assumption. A lack of deposition by the precursor alone, or a window's upper end, is therefore no sign that it's stable. In the other limit, if its carbon can also become graphite with no barrier, which may be too easy, the precursor alone first goes on depositing at 125 °C in rev-vdW-DF2. Only bare C atoms and chains become graphite, so any other fragments can jam the face, and delay that by over 100 K. Growth counts as self-limited at 125 °C in optB88-vdW, but may not be saturated, since at up to 100 K less the deposit rises steeply with a longer dose.", "rev-vdW-DF2": 0.0, "r²SCAN+rVV10": 25.0, "optB88-vdW": 0.0, "RPBE": 0.0}, {"member": "Pt(CH3)2(cod)", "note": "As the precursor lands, a ligand already lets go of much of its hold on the metal, so its binding includes that, and its first barriers aren't those of the whole molecule. Whether a search finds such a form is partly chance, and can make similar precursors' binding differ by over 2 eV. The precursor's carbon has no sink in the model's main runs, so any that stays shuts the face, and limits the growth by assumption. A lack of deposition by the precursor alone, or a window's upper end, is therefore no sign that it's stable. In the other limit, if its carbon can also become graphite with no barrier, which may be too easy, the precursor alone first goes on depositing at 450 °C in rev-vdW-DF2. Only bare C atoms and chains become graphite, so any other fragments can jam the face, and delay that by over 100 K.", "rev-vdW-DF2": 0.0, "r²SCAN+rVV10": 150.0, "optB88-vdW": 0.0, "RPBE": 0.0}, {"member": "Pt(CH3)3Cp", "note": "With shared crowding, 25 K. At 150 °C rev-vdW-DF2 favours solid C after Pt(CH3)3Cp, by 1.07 eV an atom; and C after HI, by 0.55 eV an atom. The model keeps such atoms on top, for another dose to remove, so a real film may be less pure, or that solid. As the precursor lands, a ligand already lets go of much of its hold on the metal, so its binding includes that, and its first barriers aren't those of the whole molecule. Whether a search finds such a form is partly chance, and can make similar precursors' binding differ by over 2 eV. The precursor's carbon has no sink in the model's main runs, so any that stays shuts the face, and limits the growth by assumption. A lack of deposition by the precursor alone, or a window's upper end, is therefore no sign that it's stable. In the other limit, if its carbon can also become graphite with no barrier, which may be too easy, the precursor alone first goes on depositing at 425 °C in rev-vdW-DF2. Only bare C atoms and chains become graphite, so any other fragments can jam the face, and delay that by over 100 K. At 375 °C in optB88-vdW the cycles don't settle, but swing, and their mean is given. Such swings need the model's uniform layer, and may not be real.", "rev-vdW-DF2": 125.0, "r²SCAN+rVV10": 225.0, "optB88-vdW": 0.0, "RPBE": 0.0}, {"member": "Pt(MeCp)(CH3)3", "note": "The precursor's carbon has no sink in the model's main runs, so any that stays shuts the face, and limits the growth by assumption. A lack of deposition by the precursor alone, or a window's upper end, is therefore no sign that it's stable. In the other limit, if its carbon can also become graphite with no barrier, which may be too easy, the precursor alone first goes on depositing at 425 °C in rev-vdW-DF2. Only bare C atoms and chains become graphite, so any other fragments can jam the face, and delay that by over 100 K. At 350 °C in r²SCAN+rVV10 the cycles don't settle, but swing, and their mean is given. Such swings need the model's uniform layer, and may not be real.", "rev-vdW-DF2": 0.0, "r²SCAN+rVV10": 100.0, "optB88-vdW": 0.0, "RPBE": 0.0}, {"member": "Pt(PF3)4", "rev-vdW-DF2": 0.0, "r²SCAN+rVV10": 0.0, "optB88-vdW": 0.0, "RPBE": 0.0}, {"member": "Pt(acac)2", "note": "With shared crowding, 250 K. The precursor's own deposition leaves 25 K of rev-vdW-DF2's window if its carbon can also become graphite with no barrier. At 300 °C rev-vdW-DF2 favours solid C after Pt(acac)2, by 1.09 eV an atom; and C after HI, by 0.51 eV an atom. The model keeps such atoms on top, for another dose to remove, so a real film may be less pure, or that solid. The precursor's carbon has no sink in the model's main runs, so any that stays shuts the face, and limits the growth by assumption. A lack of deposition by the precursor alone, or a window's upper end, is therefore no sign that it's stable. In the other limit, if its carbon can also become graphite with no barrier, which may be too easy, the precursor alone first goes on depositing at 175 °C in rev-vdW-DF2. Only bare C atoms and chains become graphite, so any other fragments can jam the face, and delay that by over 100 K.", "rev-vdW-DF2": 225.0, "r²SCAN+rVV10": 300.0, "optB88-vdW": 100.0, "RPBE": 0.0}, {"member": "PtF6", "note": "At 100 °C rev-vdW-DF2 favours solid PtF4 after PtF6, by 0.26 eV an atom; and PtI3 after HI, by 0.05 eV an atom. The model keeps such atoms on top, for another dose to remove, so a real film may be less pure, or that solid. PtF4 or PtF5 leaves as fast as its vapour pressure in the model allows at 50 to 75 °C in rev-vdW-DF2; 175 to 225 °C in r²SCAN+rVV10; 125 to 150 °C in optB88-vdW. That rate is an upper bound, and the pressure can be several powers of ten off, so any etching, onset or end of growth there is unsure.", "rev-vdW-DF2": 100.0, "r²SCAN+rVV10": 200.0, "optB88-vdW": 150.0, "RPBE": 0.0}], "agreement": {"margin": 25.0, "all methods but RPBE": {"on_each_member's_sign": {"agree": 2, "disagree": 0, "too_close_to_tell": 6}, "on_each_pair's_order": {"agree": 10, "disagree": 1, "too_close_to_tell": 17}}, "all methods": {"on_each_member's_sign": {"agree": 0, "disagree": 0, "too_close_to_tell": 8}, "on_each_pair's_order": {"agree": 0, "disagree": 4, "too_close_to_tell": 24}}, "r²SCAN+rVV10 against rev-vdW-DF2": {"on_each_member's_sign": {"agree": 4, "disagree": 0, "too_close_to_tell": 4}, "on_each_pair's_order": {"agree": 18, "disagree": 0, "too_close_to_tell": 10}, "mean_difference": 75.0, "mean_absolute_difference_as_percent_of_the_mean_size": 109.1, "mean_absolute_difference_in_changes_between_members_as_percent_of_their_mean_size": 61.5}, "optB88-vdW against rev-vdW-DF2": {"on_each_member's_sign": {"agree": 2, "disagree": 0, "too_close_to_tell": 6}, "on_each_pair's_order": {"agree": 10, "disagree": 1, "too_close_to_tell": 17}, "mean_difference": -34.4, "mean_absolute_difference_as_percent_of_the_mean_size": 68.2, "mean_absolute_difference_in_changes_between_members_as_percent_of_their_mean_size": 79.8}, "RPBE against rev-vdW-DF2": {"on_each_member's_sign": {"agree": 1, "disagree": 0, "too_close_to_tell": 7}, "on_each_pair's_order": {"agree": 4, "disagree": 1, "too_close_to_tell": 23}, "mean_difference": -56.2, "mean_absolute_difference_as_percent_of_the_mean_size": 81.8, "mean_absolute_difference_in_changes_between_members_as_percent_of_their_mean_size": 96.2}}}]}